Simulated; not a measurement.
{"material": "amorphous Mg₅₅Si₃₇Ti₈ oxynitride with 36% N", "family": "silicate, aluminate and oxynitride glasses", "design": {"Al": 0, "Mg": 55, "Sr": 0, "La": 0, "Y": 0, "Sc": 0, "Ta": 0, "Ti": 8, "nitrogen": 36}, "nominal_atomic_percent": {"Mg": 24.68, "Si": 16.6, "Ti": 3.59, "O": 35.28, "N": 19.85}, "method": "One small cell of this glass, which a learned potential quenched from the melt. r²SCAN in the DFT code relaxed the atoms without spin, in a cell whose volume the potential had set, and HSE06 was run on the result. A gap lies between a cell's highest filled and lowest empty levels at Γ, so tail and defect states count. The formation energy is from the elements' crystals and O₂ and N₂ molecules, with no correction. The quench is many orders of magnitude faster than any real melt's, and the glass has no hydrogen or pores, so a deposited film may be denser or lighter. This composition may crystallise, unmix or lose nitrogen when it is really melted.", "check_against_measurements": "None of these values has been checked against measurements.", "atoms_in_the_cell": {"Mg": 19, "N": 16, "O": 29, "Si": 14, "Ti": 3}, "shows_crystalline_order": false, "formation_energy_ev_per_atom": -2.231, "r2scan_gap_ev": 2.146, "hse06_gap_ev": 3.273, "relaxation": {"converged": true, "steps": 6, "energy_change_ev": -0.13, "largest_force_left_ev_per_angstrom": 0.034}, "structure_from_the_learned_potential": {"cubic_cell_side_angstrom": 9.872, "positions_angstrom": {"Mg": [[4.069, 3.139, 3.546], [9.366, 4.994, 8.684], [1.092, 9.597, 0.645], [0.686, 1.206, 3.69], [2.228, 6.227, 6.56], [3.931, 8.957, 7.878], [6.972, 4.187, 1.677], [5.09, 8.201, 5.049], [7.239, 6.776, 3.735], [0.226, 6.878, 2.075], [4.595, 6.55, 2.056], [9.84, 6.927, 5.378], [5.9, 1.429, 5.658], [9.83, 4.227, 3.73], [3.752, 3.235, 7.227], [1.898, 4.796, 0.766], [8.245, 9.71, 2.216], [8.827, 9.448, 7.795], [6.915, 7.128, 7.316]], "N": [[0.501, 3.309, 9.778], [3.052, 2.468, 5.368], [3.861, 5.463, 0.2], [2.649, 7.396, 8.347], [6.133, 6.447, 5.549], [3.949, 5.296, 7.154], [2.025, 7.244, 4.697], [2.137, 0.995, 9.247], [4.094, 5.143, 4.198], [5.705, 3.522, 6.355], [1.466, 4.795, 5.2], [4.418, 9.848, 6.156], [2.264, 0.144, 4.183], [0.112, 2.525, 5.203], [6.688, 9.05, 3.875], [7.804, 0.961, 6.023]], "O": [[8.483, 7.934, 1.422], [9.771, 1.381, 7.76], [7.256, 9.03, 8.973], [4.807, 0.344, 9.149], [1.192, 2.891, 2.563], [7.779, 6.266, 8.949], [6.269, 4.167, 9.561], [5.055, 3.581, 1.855], [0.683, 6.191, 0.085], [8.417, 8.269, 6.099], [8.494, 3.542, 7.277], [1.705, 3.176, 7.447], [5.246, 7.363, 8.425], [4.034, 2.813, 9.363], [4.045, 8.227, 3.233], [6.584, 6.062, 1.936], [9.656, 1.032, 1.441], [3.874, 0.862, 1.562], [1.877, 5.562, 2.558], [5.554, 8.254, 1.218], [8.666, 3.501, 2.112], [0.373, 6.41, 7.392], [1.54, 8.387, 2.15], [9.233, 9.661, 3.924], [0.29, 8.644, 8.97], [9.089, 6.133, 3.734], [6.646, 0.683, 1.25], [6.869, 1.73, 8.621], [4.838, 1.287, 3.916]], "Si": [[0.03, 2.665, 1.423], [2.444, 5.653, 4.097], [6.432, 0.447, 9.507], [3.985, 6.324, 8.545], [2.38, 8.489, 3.566], [1.009, 7.236, 8.711], [3.506, 0.849, 5.008], [8.003, 9.478, 4.968], [4.757, 4.045, 0.337], [8.966, 2.115, 6.453], [5.019, 5.183, 5.741], [3.633, 1.259, 0.034], [1.578, 3.204, 5.725], [1.089, 2.175, 8.64]], "Ti": [[6.752, 3.395, 7.886], [7.096, 7.321, 0.459], [5.3, 9.672, 2.465]]}}, "structure_relaxed_by_dft": {"cubic_cell_side_angstrom": 9.872, "positions_angstrom": {"Mg": [[4.055, 3.107, 3.534], [9.395, 5.006, 8.653], [1.072, 9.591, 0.633], [0.711, 1.198, 3.702], [2.229, 6.263, 6.566], [3.947, 8.951, 7.886], [6.961, 4.159, 1.65], [5.076, 8.185, 5.035], [7.236, 6.753, 3.728], [0.252, 6.882, 2.102], [4.58, 6.572, 2.016], [9.845, 6.889, 5.353], [5.885, 1.414, 5.724], [9.847, 4.225, 3.733], [3.75, 3.27, 7.264], [1.89, 4.813, 0.768], [8.231, 9.717, 2.203], [8.805, 9.475, 7.772], [6.918, 7.122, 7.325]], "N": [[0.463, 3.324, 9.778], [3.077, 2.47, 5.416], [3.842, 5.466, 0.2], [2.65, 7.415, 8.361], [6.147, 6.444, 5.544], [3.942, 5.332, 7.136], [2.046, 7.235, 4.681], [2.126, 1.012, 9.27], [4.101, 5.117, 4.202], [5.709, 3.526, 6.405], [1.449, 4.799, 5.197], [4.429, 9.811, 6.154], [2.272, 0.147, 4.195], [0.142, 2.507, 5.201], [6.704, 9.042, 3.856], [7.813, 0.957, 6.022]], "O": [[8.485, 7.921, 1.411], [9.778, 1.385, 7.755], [7.249, 9.036, 8.962], [4.795, 0.335, 9.161], [1.193, 2.875, 2.548], [7.802, 6.254, 8.944], [6.243, 4.173, 9.545], [5.037, 3.595, 1.849], [0.679, 6.206, 0.084], [8.417, 8.269, 6.081], [8.494, 3.548, 7.235], [1.693, 3.212, 7.468], [5.267, 7.336, 8.448], [4.027, 2.811, 9.37], [4.045, 8.221, 3.221], [6.577, 6.051, 1.898], [9.644, 1.025, 1.421], [3.878, 0.882, 1.585], [1.881, 5.553, 2.557], [5.569, 8.273, 1.23], [8.657, 3.483, 2.122], [0.385, 6.417, 7.39], [1.539, 8.395, 2.148], [9.22, 9.676, 3.91], [0.265, 8.651, 8.95], [9.083, 6.117, 3.707], [6.649, 0.706, 1.243], [6.862, 1.714, 8.617], [4.851, 1.29, 3.954]], "Si": [[0.021, 2.651, 1.427], [2.457, 5.637, 4.098], [6.416, 0.435, 9.514], [3.982, 6.331, 8.547], [2.385, 8.499, 3.568], [1.005, 7.251, 8.712], [3.507, 0.843, 5.04], [8.008, 9.479, 4.96], [4.743, 4.054, 0.337], [8.978, 2.109, 6.433], [5.009, 5.198, 5.734], [3.629, 1.256, 0.053], [1.594, 3.212, 5.733], [1.082, 2.193, 8.646]], "Ti": [[6.761, 3.389, 7.89], [7.114, 7.3, 0.463], [5.306, 9.661, 2.489]]}}, "run_times": ["a learned potential's quench at 7 K/ps in LAMMPS, 4 melts to a run, 4 runs (397 to 401 atoms): 4,176 to 4,391 s each on 4 vCPUs (AMD EPYC).", "a learned potential's quench of 6 small cells in LAMMPS (80 atoms): 273 s on 4 vCPUs (AMD EPYC).", "r²SCAN relaxation, 6 runs (80 to 81 atoms): 20 to 79 s each on 16 vCPUs (AMD EPYC).", "r²SCAN single point, 6 runs (80 to 81 atoms): 6 to 25 s each on 16 vCPUs (AMD EPYC, Intel Xeon).", "HSE06 single point, 6 runs (80 to 81 atoms): 13 to 39 s each on 16 vCPUs (AMD EPYC, Intel Xeon)."]}